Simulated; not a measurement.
{"formula": "GaAsO3", "space_group": "Pcca", "property": "phonon spectrum", "method": {"name": "harmonic phonons by finite displacements in r²SCAN", "program": "Our DFT code for the forces and phonopy 4.13 for the interpolation, with our own scripts for the force constants and sums", "known_error": "In our tests of r²SCAN, 11 of 136 crystals with a measured structure had an imaginary mode, and in 7 crystals whose lowest mode was at 20i to 73i cm⁻¹, VASP's lay within 9 cm⁻¹ of it."}, "notes": ["The force constants are from frozen waves at 8 distinct wavevectors, on a superlattice that is at least 9 Å across.", "The LO–TO splitting is from Born charges and ε∞ found by perturbation theory in our DFT code with r²SCAN.", "The zone's boundary is listed only where a wave doubles the cell.", "The dispersion's lines are in the reciprocal axes of the conventional cell, and run from Γ up to the wave that doubles the primitive cell. A point with * is interpolated, which is least sure for the lowest branches, and can make a real mode imaginary. At ζ = 0 the longitudinal modes have their shift for that direction. On a superlattice under 10 Å across, a low mode with * can be off by half or more, as one was in our test of HfVGe.", "A negative frequency is an imaginary one.", "Wavevectors q are in the reciprocal axes of the conventional cell.", "The remaining notes are on the crystal's structure and ground state.", "The gap in r²SCAN is typically 20 to 30% too narrow, by our tests."], "caution": "Some of these results are doubtful; see the notes after them.", "values": {"has_imaginary_modes": true, "most_imaginary_frequency_cm-1": -75, "most_imaginary_at": "Γ", "highest_frequency_cm-1": 848, "optical_frequencies_at_gamma_cm-1": [-75, -55, -38, 43, 58, 62, 106, 115, 128, 128, 134, 163, 167, 174, 175, 179, 183, 201, 204, 219, 239, 246, 258, 261, 268, 273, 277, 306, 308, 325, 330, 340, 362, 364, 374, 399, 422, 439, 440, 442, 455, 459, 484, 531, 539, 580, 592, 664, 666, 668, 715, 725, 755, 773, 773, 829, 848], "frequencies_at_zone_boundary_cm-1": {"q = (0, 0, 1/2)": [-66, -66, -3, -3, 42, 42, 49, 49, 75, 75, 111, 111, 142, 142, 162, 162, 173, 173, 181, 181, 212, 212, 218, 218, 258, 258, 277, 277, 294, 294, 313, 313, 328, 328, 360, 360, 369, 369, 409, 409, 438, 438, 451, 451, 473, 473, 537, 537, 587, 587, 667, 667, 720, 720, 754, 754, 773, 773, 847, 847], "q = (0, 1/2, 0)": [-17, -11, 40, 50, 61, 77, 81, 108, 109, 119, 150, 158, 161, 163, 164, 166, 178, 187, 194, 202, 217, 227, 236, 238, 251, 257, 260, 276, 279, 282, 284, 289, 307, 318, 322, 332, 370, 375, 378, 423, 435, 447, 452, 455, 461, 504, 510, 515, 620, 661, 667, 691, 691, 698, 717, 737, 774, 774, 829, 839], "q = (0, 1/2, 1/2)": [27, 27, 32, 32, 76, 76, 91, 91, 110, 110, 161, 161, 161, 161, 165, 165, 175, 175, 206, 206, 207, 207, 245, 245, 255, 255, 274, 274, 280, 280, 282, 282, 319, 319, 320, 320, 373, 373, 399, 399, 449, 449, 450, 450, 480, 480, 512, 512, 642, 642, 679, 679, 693, 693, 727, 727, 774, 774, 835, 835], "q = (1/2, 1/2, 0)": [43, 43, 70, 70, 92, 92, 94, 94, 123, 123, 125, 125, 151, 151, 169, 169, 173, 173, 186, 186, 198, 198, 230, 230, 244, 244, 246, 246, 273, 273, 308, 308, 348, 348, 356, 356, 399, 399, 423, 423, 433, 433, 438, 438, 487, 487, 515, 515, 638, 638, 646, 646, 709, 709, 710, 710, 817, 817, 821, 821], "q = (1/2, 0, 0)": [53, 53, 79, 79, 97, 97, 101, 101, 113, 113, 120, 120, 155, 155, 166, 166, 180, 180, 191, 191, 220, 220, 239, 239, 250, 250, 253, 253, 294, 294, 296, 296, 334, 334, 341, 341, 418, 418, 426, 426, 435, 435, 442, 442, 519, 519, 546, 546, 621, 621, 623, 623, 706, 706, 719, 719, 823, 823, 826, 826], "q = (1/2, 1/2, 1/2)": [58, 58, 58, 58, 105, 105, 105, 105, 115, 115, 115, 115, 155, 155, 155, 155, 188, 188, 188, 188, 200, 200, 200, 200, 254, 254, 254, 254, 292, 292, 292, 292, 352, 352, 352, 352, 409, 409, 409, 409, 437, 437, 437, 437, 502, 502, 502, 502, 642, 642, 642, 642, 710, 710, 710, 710, 819, 819, 819, 819], "q = (1/2, 0, 1/2)": [69, 69, 69, 69, 98, 98, 98, 98, 115, 115, 115, 115, 159, 159, 159, 159, 189, 189, 189, 189, 228, 228, 228, 228, 252, 252, 252, 252, 296, 296, 296, 296, 338, 338, 338, 338, 421, 421, 421, 421, 440, 440, 440, 440, 532, 532, 532, 532, 621, 621, 621, 621, 713, 713, 713, 713, 824, 824, 824, 824]}, "dispersion_cm-1": {"(ζ, 0, 0)": {"ζ = 0": [-75, -55, 0, 0, 0, 43, 57, 58, 102, 106, 115, 128, 133, 134, 167, 174, 175, 179, 183, 184, 201, 204, 219, 239, 246, 261, 268, 273, 277, 306, 306, 308, 330, 340, 362, 364, 374, 399, 422, 439, 440, 442, 455, 459, 484, 524, 531, 539, 592, 595, 664, 666, 668, 715, 725, 755, 773, 823, 829, 848], "ζ = 1/4*": [-18, 43, 50, 52, 60, 65, 81, 91, 115, 116, 126, 129, 132, 146, 152, 173, 176, 187, 195, 211, 212, 212, 228, 240, 240, 242, 257, 267, 279, 280, 301, 310, 342, 345, 353, 360, 401, 402, 420, 440, 441, 448, 450, 453, 461, 533, 540, 545, 598, 604, 645, 653, 687, 717, 720, 725, 803, 824, 828, 839], "ζ = 1/2": [53, 53, 79, 79, 97, 97, 101, 101, 113, 113, 120, 120, 155, 155, 166, 166, 180, 180, 191, 191, 220, 220, 239, 239, 250, 250, 253, 253, 294, 294, 296, 296, 334, 334, 341, 341, 418, 418, 426, 426, 435, 435, 442, 442, 519, 519, 546, 546, 621, 621, 623, 623, 706, 706, 719, 719, 823, 823, 826, 826]}, "(0, ζ, 0)": {"ζ = 0": [-75, -55, -38, 0, 0, 0, 51, 58, 62, 106, 115, 128, 128, 134, 163, 167, 175, 175, 179, 183, 201, 204, 219, 239, 246, 258, 261, 268, 273, 306, 308, 312, 325, 332, 340, 362, 364, 374, 399, 422, 439, 442, 455, 459, 484, 505, 531, 539, 580, 664, 666, 668, 711, 715, 725, 755, 773, 773, 829, 848], "ζ = 1/4*": [-50, -14, 11, 51, 56, 61, 74, 90, 96, 99, 129, 130, 149, 149, 160, 171, 171, 186, 187, 199, 203, 216, 222, 237, 249, 256, 261, 265, 282, 290, 307, 307, 311, 315, 332, 352, 367, 368, 401, 412, 443, 445, 449, 454, 477, 505, 520, 525, 604, 661, 668, 674, 703, 716, 729, 732, 773, 773, 829, 844], "ζ = 1/2": [-17, -11, 40, 50, 61, 77, 81, 108, 109, 119, 150, 158, 161, 163, 164, 166, 178, 187, 194, 202, 217, 227, 236, 238, 251, 257, 260, 276, 279, 282, 284, 289, 307, 318, 322, 332, 370, 375, 378, 423, 435, 447, 452, 455, 461, 504, 510, 515, 620, 661, 667, 691, 691, 698, 717, 737, 774, 774, 829, 839]}, "(0, 0, ζ)": {"ζ = 0": [-75, -55, -38, 0, 0, 0, 43, 58, 62, 106, 115, 128, 128, 134, 163, 167, 174, 175, 179, 183, 203, 204, 219, 239, 258, 261, 268, 273, 277, 306, 308, 325, 330, 334, 340, 364, 369, 374, 399, 422, 439, 440, 442, 455, 459, 484, 536, 539, 580, 592, 666, 668, 715, 725, 754, 755, 773, 773, 846, 848], "ζ = 1/4*": [-73, -59, -31, 21, 23, 37, 39, 56, 59, 103, 106, 123, 127, 149, 154, 171, 172, 173, 179, 182, 207, 208, 217, 231, 258, 260, 275, 277, 278, 303, 309, 323, 326, 329, 350, 364, 369, 372, 402, 417, 439, 439, 446, 454, 464, 481, 536, 539, 582, 591, 667, 668, 717, 723, 754, 755, 773, 773, 846, 848], "ζ = 1/2": [-66, -66, -3, -3, 42, 42, 49, 49, 75, 75, 111, 111, 142, 142, 162, 162, 173, 173, 181, 181, 212, 212, 218, 218, 258, 258, 277, 277, 294, 294, 313, 313, 328, 328, 360, 360, 369, 369, 409, 409, 438, 438, 451, 451, 473, 473, 537, 537, 587, 587, 667, 667, 720, 720, 754, 754, 773, 773, 847, 847]}}, "density_of_states": {"bin_width_cm-1": 50, "percent_of_modes": [3, 9, 9, 11, 9, 9, 7, 5, 9, 4, 4, 0, 4, 3, 6, 2, 5], "percent_imaginary": 1.1}, "mean_frequency_cm-1": null, "zero_point_energy_meV_per_atom": null, "vibrational_entropy_J_per_K_mol_atoms": null, "isochoric_heat_capacity_J_per_K_mol_atoms": null}, "structure": {"cell": {"a": 5.232, "b": 4.862, "c": 9.943}, "sites": [["Ga", "4d", 0.25, 0, 0.1479], ["As", "4e", 0.25, 0.5, 0.4184], ["O", "4c", 0, 0.1463, 0.25], ["O", "8f", 0.0933, 0.2779, 0.5422]], "relaxed_in": "r²SCAN", "starting_structure": "a guess, made by putting other elements into another crystal's structure, and relaxing or resizing it with learned potentials"}, "ground_state": {"method": "r²SCAN", "program": "our DFT code", "energy_above_hull_meV_per_atom": 128, "magnetic_order": "none"}, "notes_on_the_results": {"notes": ["There are imaginary modes at 3 of the 8 wavevectors that were calculated. The lowest calculated mode is 75i cm⁻¹ at Γ. It has 62% of its kinetic energy on As and 29% on O. So the crystal would distort at 0 K, unless zero-point motion prevents it. Heat can make such a structure stable, which harmonic phonons can't show.", "The optical frequencies at Γ are without the shift of the longitudinal modes, which takes none above the highest.", "The sums over the modes don't count as values, since they need every mode to be real. With every imaginary mode, which is 1.1% of all, taken as a real one of the same size, the sums over the zone give a mean frequency of 348 cm⁻¹, a zero-point energy of 64.8 meV per atom, and at 298 K an entropy of 22.3 and a heat capacity of 19.2 J/(K·mol of atoms). The lowest gap in the spectrum runs from 550 to 580 cm⁻¹."]}, "run_times": {"this_property": ["Our DFT code, r²SCAN single point (20 atoms, 128 k-points): 51 s on 4 vCPUs (Intel Xeon).", "Our DFT code, r²SCAN single point, 75 runs: from 10 s (20 atoms, 128 k-points) to 84 s (40 atoms, 64 k-points) on 16 vCPUs, summing to 41 min.", "Our DFT code, r²SCAN DFPT permittivity and Born charges with their ground state (20 atoms, 64 k-points, further k-points of its own for the field's response): 71 s on 16 vCPUs (Intel Xeon).", "phonopy, phonon spectrum and thermal properties from given force constants (20 atoms): 4 s on 4 vCPUs (AMD EPYC).", "phonopy, phonon density of states from given force constants (20 atoms): 2 s on 4 vCPUs (AMD EPYC).", "phonopy, phonon dispersion from given force constants (20 atoms): 1 s on 4 vCPUs (AMD EPYC).", "Together these used 11 vCPU-hours."]}}